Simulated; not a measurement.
{"material": "Pnnm NiSb₂(101) on P4₂/mnm FeGa₃(001)", "family": "metals on semiconductors and insulators", "design": {"substrate": "FeGa3", "film": "NiSb2", "fit": 1}, "method": "One abrupt interface between two stoichiometric slabs in vacuum, at 0 K, with the film strained to the substrate. Indices are on the axes of each space group's standard setting. Each crystal was relaxed beforehand in r²SCAN+rVV10 in VASP. The learned potential PET-MAD ranked its faces and endings, and with D3 chose the arrangement, and but for magnetic metals and some other magnets set the film's thinning and inner displacements and each slab's far face, which DFT holds as they are. r²SCAN+rVV10 in our DFT code (PAW, 480 eV, dipole correction) relaxed up to 6 Å on each side of the interface, and the same atoms of each slab alone, for up to three pairs of endings. The values are those of the pair with the highest work of separation less the cost of its two cuts, which is the potential's less what the bare slabs gain in DFT. Band edges are those of the unstrained bulk crystals in HSE06, plus any spin–orbit shift from r²SCAN in VASP, lined up by the atoms' potentials in each slab's middle, and followed to the interface along any field there.", "check_against_measurements": {"summary": "The barriers were compared with published measurements on 249 pairs, whatever face was measured and with a pair's two barriers related by its measured gap, and were 0.45 eV off for electrons and 0.53 for holes (root mean square), with the largest misses on wide gaps. Their differences between two substrates under one metal beat predicting none, though for electrons only narrowly without the gaps of over 5 eV, but those between two metals on one substrate didn't: they were 0.44 eV off against 0.38, though 70% of those measured at 0.2 eV or more had the right sign. The works were compared with those of 62 pairs, mostly from liquid drops on ceramics or glass and then raised by 28% (the median by which the solid metals' calculated surface energies exceed their liquids' measured surface tensions), and were 0.76 J/m² too high on average, most of all on nitrides, SiC and diamond, and their differences were worse than predicting none (1.04 against 0.54 J/m²). The dipole is unchecked. Where two metals' barriers were calculated to differ by 0.65 eV or more, the measured difference was typically a third of that, so a ranking of metals is the calculation's, and may not hold in real contacts. The 25 electron barriers that were calculated at 0.6 eV or less, with 1.5 eV or more for holes, were 0.5 eV too low on average. About a fifth of the library was added after this comparison: most of its magnets, ordered alloys and semimetals, every crystal of over 24 atoms, and those with Pr, Nd or a noble gas. Eleven electron barriers with those metals, seven of them Cr's, were then 0.77 eV off, or 0.43 without Cr on BN, which was 2.2 eV too low. Three more were stopped unfinished.", "properties": {"electron barrier": {"bar": "missed, with an error in a change of substrate of 0.63 eV, against a bar of 0.40 and 1.31 for predicting no change", "least_change_taken_as_resolved": "0.65 eV"}, "hole barrier": {"bar": "missed, with an error in a change of substrate of 0.80 eV, against a bar of 0.40 and 1.71 for predicting no change", "least_change_taken_as_resolved": "0.8 eV"}}, "failed": {"a barrier's change between two metals on one substrate": "an error of 0.44 eV, against a bar of 0.40 and 0.38 for predicting no change", "work of separation": "an error in a change of 1.04 J/m², against a bar of 0.45 and 0.54 for predicting no change"}}, "known_limit": "Against measurements of liquid metals on crystals with a gap, this method's works of separation did worse than predicting no change. They are those of ideal, clean faces, and can be many times the measured ones, above all on diamond, SiC and nitrides.", "warnings": ["Nothing tests how far the two crystals would react in time, or whether this interface could be grown. Other faces, endings or oxygen contents can give very different values."], "caution": "Some of these results are doubtful; see the notes after them.", "substrate": {"formula": "FeGa3", "space_group": "P4_2/mnm", "lattice_lengths_A": [6.168, 6.168, 6.461], "face": "(001)", "cells_in_the_ending": 1, "outer_planes_before_relaxing": "Ga₂, Fe₂Ga₂ at 1.7 Å (the cut goes through a plane of Ga₄, and leaves it partly filled, with Ga₂)", "on_the_relaxed_bare_face": "each element's outermost atom lies at a depth of 0.0 Å for Ga and 1.3 Å for Fe", "hse06_gap_eV": 0.92, "r2scan_rvv10_gap_without_spin_orbit_coupling_eV": 0.58, "spin_orbit_coupling_included": true, "bare_ionisation_energy_eV": 4.7, "bare_electron_affinity_eV": 3.78}, "film": {"formula": "NiSb2", "space_group": "Pnnm", "lattice_lengths_A": [5.172, 6.294, 3.848], "face": "(101)", "cells_in_the_ending": 1, "outer_planes_before_relaxing": "Sb₂, Ni₂ at 0.7 Å, Sb₂ at 1.4 Å", "on_the_relaxed_bare_face": "each element's outermost atom lies at a depth of 0.0 Å for Sb and 0.8 Å for Ni", "note": "The lattice lengths are the unstrained crystal's, and the bare levels the strained film's.", "bare_work_function_eV": 4.72}, "fit": "1 cell of NiSb₂(101) on 1 of FeGa₃(001), with [10-1] along [100], in 38.0 Å² and 80 atoms; the film is strained by −2.0% and −4.3% in the plane and +2.6% along its normal", "values": {"electron_barrier_eV": 0.32, "hole_barrier_eV": 0.6, "work_of_separation_J_per_m2": 2.08, "shortest_distance_across_A": 2.36, "interface_dipole_eV": 0.63}, "standard_errors": {}, "definitions": {"electron_barrier_eV": "The substrate's conduction edge less the Fermi level.", "hole_barrier_eV": "The Fermi level less the substrate's valence edge.", "work_of_separation_J_per_m2": "The energy to part the interface into two relaxed slabs, with the film still strained.", "shortest_distance_across_A": "The shortest distance between an atom of the substrate and one of the film.", "interface_dipole_eV": "How far joining raises the film's levels against the substrate's, from where a common vacuum level puts them."}, "search": ["the learned potential PET-MAD, with D3's dispersion, relaxed 40 placings of 2 pairs of endings, and has a work of separation of 2.22 J/m² for this one", "FeGa₃ ends, before relaxing and in one cell of its face, in Ga₂, Fe₂Ga₂ at 1.7 Å (the cut goes through a plane of Ga₄, and leaves it partly filled, with Ga₂)", "NiSb₂ ends, before relaxing and in one cell of its face, in Sb₂, Ni₂ at 0.7 Å, Sb₂ at 1.4 Å"], "other_endings": ["in the same DFT with FeGa₃ ending in another arrangement of the same planes, which ranks 0.33 J/m² behind: electron barrier 0.32 eV, hole barrier 0.60 eV, dipole +0.51 eV and work of separation 1.79 J/m², with a bare ionisation energy of 4.81 eV for FeGa₃ and Ni–Ga nearest across (its joined cell's furthest atom, of Ga, moved 0.59 Å; less sure, for states deep in a bare slab's gap)"], "bonding": "shortest distance across 2.36 Å (Ni–Ga, the film's atom first); contacts within 1.17 times their covalent radii and 0.7 Å of both atoms' shortest: Ni–Ga 5.3 per nm² at 2.36–2.38 Å, Sb–Fe 7.9 per nm² at 2.59–2.81 Å, Sb–Ga 7.9 per nm² at 2.90–3.02 Å", "structure": {"cell_A": [[6.168, 0.0, 0.0], [0.0, 6.168, 0.0], [0.0, 0.0, 48.0]], "symbols": "Ga Ga Fe Fe Ga Ga Ga Ga Ga Ga Fe Fe Ga Ga Ga Ga Ga Ga Fe Fe Ga Ga Ga Ga Ga Ga Fe Fe Ga Ga Ga Ga Ga Ga Fe Fe Ga Ga Ga Ga Ga Ga Fe Fe Ga Ga Ga Ga Ga Ga Fe Fe Ga Ga Ga Ga Sb Sb Ni Ni Sb Sb Sb Sb Ni Ni Sb Sb Sb Sb Ni Ni Sb Sb Sb Sb Ni Ni Sb Sb", "substrate_atoms": 56, "positions_from_the_learned_potential_A": [[4.3, 3.47, 6.99], [5.2, 1.05, 6.88], [5.19, 5.21, 8.2], [0.89, 0.9, 8.34], [0.48, 3.2, 8.06], [3.0, 6.12, 8.02], [0.97, 5.2, 9.78], [5.19, 0.99, 9.79], [4.06, 4.05, 9.91], [2.16, 2.09, 9.91], [4.05, 2.12, 11.48], [2.13, 4.04, 11.49], [0.0, 3.09, 11.45], [3.09, 6.16, 11.46], [2.13, 2.13, 13.01], [4.04, 4.04, 13.01], [5.21, 0.96, 13.18], [0.96, 5.21, 13.18], [5.2, 5.2, 14.71], [0.97, 0.97, 14.71], [0.0, 3.08, 14.71], [3.08, 0.0, 14.71], [0.96, 5.21, 16.24], [5.21, 0.96, 16.24], [4.04, 4.04, 16.41], [2.13, 2.13, 16.41], [4.05, 2.12, 17.94], [2.12, 4.05, 17.94], [0.0, 3.08, 17.94], [3.08, 0.0, 17.94], [2.13, 2.13, 19.47], [4.04, 4.04, 19.47], [5.21, 0.96, 19.64], [0.96, 5.21, 19.64], [5.2, 5.2, 21.17], [0.97, 0.97, 21.17], [0.0, 3.08, 21.17], [3.08, 0.0, 21.17], [0.96, 5.21, 22.7], [5.21, 0.96, 22.7], [4.04, 4.04, 22.87], [2.13, 2.13, 22.87], [4.05, 2.12, 24.41], [2.12, 4.05, 24.4], [6.16, 3.1, 24.38], [3.1, 6.16, 24.41], [2.09, 2.13, 25.89], [4.06, 3.98, 25.99], [5.25, 0.95, 26.06], [0.91, 5.17, 26.11], [5.19, 5.2, 27.7], [0.96, 0.97, 27.59], [0.08, 3.15, 27.76], [3.04, 6.07, 27.51], [4.92, 1.24, 28.83], [2.46, 2.23, 28.92], [2.57, 1.38, 41.12], [5.65, 2.58, 41.12], [1.61, 3.47, 40.17], [4.69, 0.49, 40.17], [0.82, 5.78, 39.7], [3.91, 4.34, 39.7], [4.62, 1.31, 37.87], [1.54, 2.65, 37.88], [3.77, 3.53, 37.2], [0.69, 0.43, 37.2], [2.92, 5.73, 36.43], [6.0, 4.39, 36.43], [0.62, 1.3, 34.79], [3.7, 2.68, 34.76], [5.96, 3.52, 34.03], [2.86, 0.44, 34.05], [5.11, 5.73, 33.35], [2.02, 4.39, 33.23], [2.78, 1.29, 31.63], [5.94, 2.72, 31.56], [2.04, 3.6, 30.8], [5.09, 0.46, 31.05], [0.94, 5.71, 29.77], [4.23, 4.49, 29.98]], "relaxed_positions_A": [[4.3, 3.47, 6.99], [5.2, 1.05, 6.88], [5.19, 5.21, 8.2], [0.89, 0.9, 8.34], [0.48, 3.2, 8.06], [3.0, 6.12, 8.02], [0.97, 5.2, 9.78], [5.19, 0.99, 9.79], [4.06, 4.05, 9.91], [2.16, 2.09, 9.91], [4.05, 2.12, 11.48], [2.13, 4.04, 11.49], [0.0, 3.09, 11.45], [3.09, 6.16, 11.46], [2.13, 2.13, 13.01], [4.04, 4.04, 13.01], [5.21, 0.96, 13.18], [0.96, 5.21, 13.18], [5.2, 5.2, 14.71], [0.97, 0.97, 14.71], [0.0, 3.08, 14.71], [3.08, 0.0, 14.71], [0.96, 5.21, 16.24], [5.21, 0.96, 16.24], [4.04, 4.04, 16.41], [2.13, 2.13, 16.41], [4.05, 2.12, 17.94], [2.12, 4.05, 17.94], [0.0, 3.08, 17.94], [3.08, 0.0, 17.94], [2.13, 2.13, 19.47], [4.04, 4.04, 19.47], [5.21, 0.96, 19.64], [0.96, 5.21, 19.64], [5.2, 5.2, 21.17], [0.97, 0.97, 21.17], [0.0, 3.08, 21.17], [3.08, 0.0, 21.17], [0.96, 5.21, 22.7], [5.21, 0.96, 22.7], [4.04, 4.04, 22.87], [2.13, 2.13, 22.87], [4.06, 2.12, 24.41], [2.12, 4.05, 24.4], [6.17, 3.1, 24.39], [3.1, 6.16, 24.4], [2.1, 2.13, 25.89], [4.08, 3.99, 25.98], [5.26, 0.97, 26.08], [0.93, 5.16, 26.13], [5.22, 5.22, 27.68], [0.98, 0.98, 27.61], [0.08, 3.16, 27.8], [3.06, 6.06, 27.51], [4.94, 1.25, 28.85], [2.46, 2.23, 28.94], [2.55, 1.39, 41.13], [5.63, 2.59, 41.13], [1.58, 3.48, 40.19], [4.67, 0.5, 40.18], [0.8, 5.79, 39.71], [3.88, 4.36, 39.72], [4.6, 1.33, 37.89], [1.51, 2.66, 37.89], [3.75, 3.55, 37.22], [0.66, 0.44, 37.21], [2.89, 5.75, 36.45], [5.98, 4.41, 36.45], [0.57, 1.32, 34.82], [3.66, 2.69, 34.78], [5.92, 3.53, 34.05], [2.81, 0.45, 34.08], [5.07, 5.73, 33.36], [2.0, 4.41, 33.25], [2.75, 1.28, 31.68], [5.89, 2.69, 31.56], [2.01, 3.59, 30.84], [5.05, 0.43, 31.07], [0.91, 5.67, 29.74], [4.2, 4.47, 29.98]], "largest_force_eV_per_A": 0.009}, "notes_on_the_results": {"warnings": ["Alone, the slab of FeGa₃ has states deep in its gap, as a face that isn't fully reconstructed does. Its bare levels, the dipole and the work may therefore be far from a real surface's, and so may the line-up where the crystals hardly bond."]}, "run_times": ["structure search with the learned potential PET-MAD and D3 (80 atoms): 240 s on 16 vCPUs (AMD EPYC).", "r²SCAN+rVV10 potentials and edges of a bulk crystal in our DFT code (16 atoms): 7 s on 16 vCPUs (AMD EPYC).", "HSE06 band edges of a bulk crystal in our DFT code (16 atoms): 9 s on 60 vCPUs (AMD EPYC).", "r²SCAN+rVV10 relaxation of a slab in our DFT code, 5 runs (24 to 80 atoms): 80 to 634 s each on 16 vCPUs (AMD EPYC, Intel Xeon).", "r²SCAN+rVV10 single point of a slab in our DFT code, 5 runs (24 to 80 atoms): 74 to 291 s each on 16 vCPUs (AMD EPYC, Intel Xeon)."]}